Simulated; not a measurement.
{"formula": "LaRuSn", "space_group": "Pnma", "property": "plasma frequency and Fermi velocity", "method": {"name": "r²SCAN", "program": "The DFT code and BoltzTraP2 26.3.1", "known_error": "In our tests on 28 metals, its plasma frequencies missed the measured ones by 13% in the median and were mostly too high, most of all in the magnets Fe and FeSn, at 1.7 and 2.6 times the measured."}, "notes": ["BoltzTraP2 interpolated the bands from 2223 irreducible k-points. The sums over the Fermi surface are at 300 K, without spin–orbit coupling. The plasma frequency is Drude's, unscreened. All electrons are taken to have one mean free path λ, which isn't calculated. Correlations that make electrons heavier are left out."], "structure": {"cell": {"a": 7.783, "b": 4.951, "c": 7.265}, "sites": [["La", "4c", 0.0392, 0.25, 0.1877], ["Ru", "4c", 0.3513, 0.25, 0.9481], ["Sn", "4c", 0.1902, 0.25, 0.6181]], "relaxed_in": "r²SCAN", "starting_structure": "a guess, made by putting other elements into another crystal's structure, and relaxing or resizing it with learned potentials"}, "values": {"plasma_frequency_eV": 2.58, "rms_fermi_velocity_1e5_m_per_s": 3.11, "resistivity_times_mean_free_path_1e-16_ohm_m2": 24.6, "lowest_plasma_frequency_eV": 2.16, "highest_plasma_frequency_eV": 3.1, "resistivity_times_mean_free_path_along_best_axis_1e-16_ohm_m2": 17.6, "resistivity_times_mean_free_path_along_worst_axis_1e-16_ohm_m2": 34.2}, "ground_state": {"method": "r²SCAN", "program": "dft", "energy_above_hull_meV_per_atom": 42, "magnetic_order": "none"}, "notes_on_the_results": {"notes": ["The plasma frequency is 3.10 eV along c, 2.39 along a and 2.16 along b, with a root mean square of 2.58. On their own k-mesh, these sums have 0.62 states per eV and atom at the Fermi level.", "The resistivity times λ is 17.6 × 10⁻¹⁶ Ω m² along c, 28.2 along a and 34.2 along b, with a harmonic mean of 24.6.", "The remaining notes are on the crystal's structure and ground state.", "The crystal lies 42 meV per atom above another structure of this formula, one built by analogy with a form of CeRuSn, in space group C2/m."]}, "run_times": {"this_property": ["r²SCAN single point with band energies, 10 runs (12 atoms, 160 k-points): from 12 s (bands at 60 k-points) to 65 s (bands at 1,111 k-points) on 16 vCPUs, summing to 5.0 min.", "BoltzTraP2, band interpolation and Boltzmann transport, 5 runs (12 atoms, 6 bands): from 3 s (60 irreducible k-points) to 35 s (2,223 irreducible k-points) on 4 vCPUs (AMD EPYC), summing to 52 s.", "Together these used 84 vCPU-minutes."]}}